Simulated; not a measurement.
{"property": "how strain changes a hop's barrier", "host": "wurtzite ZnO", "formula": "ZnO", "defect": "an interstitial Ru", "symbol": "Ru_i", "method": "Plane-wave PAW DFT, in a supercell of 140 sites with one k-point away from Γ, Gaussian smearing of 0.01 eV and no symmetry, at 0 K and without vibrations, dispersion or spin–orbit coupling. The starts are the lowest form and the highest saddle of the lowest path for long-range travel that a search with elastic bands had found in r²SCAN, without strain and with an older build. r²SCAN relaxed the atoms to 0.005 eV/Å without strain, and to 0.01 at each strain of the series. The saddle, to twice those forces, came from a minimum-mode search that tested its curvature and order once but not its ends, and was mostly followed by relaxations across that mode and our own Newton steps along it. HSE06 and PBEsol each moved the atoms again, without strain. Each method has its own lattice and elastic constants, and its cutoff's middle is 570 eV in r²SCAN, 510 eV in HSE06 and 510 eV in PBEsol. Each relaxed cell was searched for lower electronic states, with an open shell's net spin held. A strained one starts from the unstrained structure and magnetic order, so another form may come lower under strain. Dipoles come from the stress less the perfect supercell's, averaged over the defect's own symmetry. Charged formation energies have Kumagai and Oba's correction, with r²SCAN's static permittivity and its slope in the strain. Their dipoles take the band edge's own slope, in place of the program's estimated offset. A barrier is a plain difference of energies.", "no_result": "In this supercell r²SCAN's search didn't end on that hop's saddle, above its lowest form.", "run_times": ["r²SCAN relaxation and search for lower states of the perfect supercell, in the DFT code (140 atoms): 112 s on 8 vCPUs (AMD EPYC).", "r²SCAN relaxation and search for lower states, in the DFT code (141 atoms): 498 s on 8 vCPUs (Intel Xeon).", "r²SCAN relaxations and searches for lower states under strain of the perfect supercell, in the DFT code, 5 runs (140 atoms): 156 to 310 s each on 8 vCPUs (AMD EPYC).", "r²SCAN relaxations and searches for lower states under strain, in the DFT code (141 atoms): 3,699 s on 8 vCPUs (Intel Xeon).", "r²SCAN saddle search and search for lower states, in the DFT code (141 atoms): 9,450 s on 8 vCPUs (Intel Xeon).", "r²SCAN saddle searches and searches for lower states under strain, in the DFT code (141 atoms): 7,683 s on 8 vCPUs (AMD EPYC 9755).", "HSE06 relaxation and search for lower states of the perfect supercell, in the DFT code (140 atoms): 24 s on one H200.", "HSE06 relaxation and search for lower states, in the DFT code (141 atoms): 38 s on one H100.", "HSE06 saddle search and search for lower states, in the DFT code (141 atoms): 42 s on one H100.", "PBEsol relaxation and search for lower states of the perfect supercell, in the DFT code (140 atoms): 54 s on 8 vCPUs (AMD EPYC).", "PBEsol relaxation and search for lower states, in the DFT code (141 atoms): 135 s on 8 vCPUs (AMD EPYC 9755).", "PBEsol saddle search and search for lower states, in the DFT code (141 atoms): 1,910 s on 8 vCPUs (AMD EPYC 9755)."]}